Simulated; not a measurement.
{"series": "Wet etching by HF with H₃O⁺, with 3 further water molecules: MO₂(OH)–OMO₂OH", "what_changes": "the element M", "about": "These values are gathered from the members' own records, and the series may have further members that aren't given here. A pair of members is compared in the methods that have both. The methods disagree on it if two put it in opposite orders, each by more than any stated margin, and it's otherwise too close to tell if one is within that margin. Signs are counted likewise. A percentage is null where the mean size is within the margin. Agreement between methods doesn't show that they're right.", "quantities": [{"quantity": "the free-energy barrier at 25 °C, in kJ/mol, as the largest rise from the separate reactants, their complex or an intermediate", "methods_and_checks": ["Each cluster is a free molecule, whose name gives the bond that breaks after a dash, or as atoms 1 and 2 of its SMILES, and one step's rate isn't a film's etch rate. The functionals' values are def2-TZVPD single points by PySCF 2.15.1, in SMD water unless another continuum is named, on B3LYP-D4's structures, which a learned potential proposed, and with B3LYP-D4's vibrations. Any CCSD(T) is Psi4 1.11's DLPNO, with MP2's correction to the basis limit and ωB97M-V's solvation. The separate reactants are the cluster alone, and the etchant with its waters, each at 1 mol/L but for water, which is pure. Every method's barrier is along the path whose top is the lowest found by ωB97M-V, though it may start from a minimum beside that path, and every method's highest free energy is on that same path, which needn't be the lowest by the other methods. These calculations missed their check against measurements. ωB97M-V's barriers are 13 kJ/mol (17%) off on average for molecules in water, and order 49 of 53 clearly different pairs rightly, but its differences are about as far off as the measured ones are large. Against films' etch rates it's 27 kJ/mol (30%) off for Si, Ge and their compounds, and 44 (54%) too low for metals' oxides. It orders only 24 of 35 clear pairs of films rightly, and wrongly makes nitride faster than silica in dilute HF, and Ge slower than Si in H₂O₂.", "A metal starts with at most four neighbours here, fewer than it has in many solids, and so may react far more easily than its film. Its levels include its uptake of water, which is taken to be fast, so they aren't like for like with a nonmetal's. It can take up only the case's own few waters, which it shares with any second metal, so it may still have too few.", "The etchant's parts start together, and the cost of bringing them together from a dilute bath is left out."], "members": [{"member": "MoO₂(OH)–OMoO₂OH", "note": "Binding first. Its zero leaves out the coming together of HF and H₃O⁺ from a dilute bath, whose free energy is +21 kJ/mol by ωB97M-V at 1 mol/L, from three waters round each. Its record lists a doubt.", "ωB97M-V": 33.5, "PBE0-D3(BJ)": 43.4, "r²SCAN-D4": 34.4, "LC-ωPBE-D3(BJ)": 32.8}, {"member": "WO₂(OH)–OWO₂OH", "note": "Binding first. Its zero leaves out the coming together of HF and H₃O⁺ from a dilute bath, whose free energy is +21 kJ/mol by ωB97M-V at 1 mol/L, from three waters round each. Its record lists a doubt.", "ωB97M-V": 49.4, "PBE0-D3(BJ)": 44.1, "LC-ωPBE-D3(BJ)": 48.8, "ωB97M-V in C-PCM": 72.3}]}, {"quantity": "the path's highest free energy above the separate reactants at 25 °C, in kJ/mol", "methods_and_checks": ["Each cluster is a free molecule, whose name gives the bond that breaks after a dash, or as atoms 1 and 2 of its SMILES, and one step's rate isn't a film's etch rate. The functionals' values are def2-TZVPD single points by PySCF 2.15.1, in SMD water unless another continuum is named, on B3LYP-D4's structures, which a learned potential proposed, and with B3LYP-D4's vibrations. Any CCSD(T) is Psi4 1.11's DLPNO, with MP2's correction to the basis limit and ωB97M-V's solvation. The separate reactants are the cluster alone, and the etchant with its waters, each at 1 mol/L but for water, which is pure. Every method's barrier is along the path whose top is the lowest found by ωB97M-V, though it may start from a minimum beside that path, and every method's highest free energy is on that same path, which needn't be the lowest by the other methods. These calculations missed their check against measurements. ωB97M-V's barriers are 13 kJ/mol (17%) off on average for molecules in water, and order 49 of 53 clearly different pairs rightly, but its differences are about as far off as the measured ones are large. Against films' etch rates it's 27 kJ/mol (30%) off for Si, Ge and their compounds, and 44 (54%) too low for metals' oxides. It orders only 24 of 35 clear pairs of films rightly, and wrongly makes nitride faster than silica in dilute HF, and Ge slower than Si in H₂O₂.", "A metal starts with at most four neighbours here, fewer than it has in many solids, and so may react far more easily than its film. Its levels include its uptake of water, which is taken to be fast, so they aren't like for like with a nonmetal's. It can take up only the case's own few waters, which it shares with any second metal, so it may still have too few.", "The etchant's parts start together, and the cost of bringing them together from a dilute bath is left out."], "members": [{"member": "MoO₂(OH)–OMoO₂OH", "ωB97M-V": 15.8, "PBE0-D3(BJ)": 43.4, "r²SCAN-D4": 27.2, "LC-ωPBE-D3(BJ)": 21.1, "ωB97M-V in C-PCM": 14.6}, {"member": "WO₂(OH)–OWO₂OH", "ωB97M-V": -7.7, "PBE0-D3(BJ)": 11.3, "r²SCAN-D4": -5.2, "LC-ωPBE-D3(BJ)": -7.0, "ωB97M-V in C-PCM": -27.9}], "agreement": {"margin": 4.0, "all methods": {"on_each_member's_sign": {"agree": 1, "disagree": 1}, "on_each_pair's_order": {"agree": 1, "disagree": 0}}, "PBE0-D3(BJ) against ωB97M-V": {"on_each_member's_sign": {"agree": 1, "disagree": 1}, "on_each_pair's_order": {"agree": 1, "disagree": 0}, "mean_difference": 23.3, "mean_absolute_difference_as_percent_of_the_mean_size": 198.3, "mean_absolute_difference_in_changes_between_members_as_percent_of_their_mean_size": 36.6}, "r²SCAN-D4 against ωB97M-V": {"on_each_member's_sign": {"agree": 2, "disagree": 0}, "on_each_pair's_order": {"agree": 1, "disagree": 0}, "mean_difference": 6.95, "mean_absolute_difference_as_percent_of_the_mean_size": 59.1, "mean_absolute_difference_in_changes_between_members_as_percent_of_their_mean_size": 37.9}, "LC-ωPBE-D3(BJ) against ωB97M-V": {"on_each_member's_sign": {"agree": 2, "disagree": 0}, "on_each_pair's_order": {"agree": 1, "disagree": 0}, "mean_difference": 3.0, "mean_absolute_difference_as_percent_of_the_mean_size": 25.5, "mean_absolute_difference_in_changes_between_members_as_percent_of_their_mean_size": 19.6}, "ωB97M-V in C-PCM against ωB97M-V": {"on_each_member's_sign": {"agree": 2, "disagree": 0}, "on_each_pair's_order": {"agree": 1, "disagree": 0}, "mean_difference": -10.7, "mean_absolute_difference_as_percent_of_the_mean_size": 91.1, "mean_absolute_difference_in_changes_between_members_as_percent_of_their_mean_size": 80.9}}}]}